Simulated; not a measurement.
{"series": "Adsorption of the monoaminosilanes on a free monolayer of WS₂", "what_changes": "the amino group", "about": "These values are gathered from the members' own records, and the series may have further members that aren't given here. A pair of members is compared in the methods that have both. The methods disagree on it if two put it in opposite orders, each by more than any stated margin, and it's otherwise too close to tell if one is within that margin. Signs are counted likewise. A percentage is null where the mean size is within the margin. Agreement between methods doesn't show that they're right.", "quantities": [{"quantity": "adsorption energy, in eV", "methods_and_checks": ["Plane-wave PAW DFT, with one adsorbate in a periodic slab's cell. A learned potential proposed the poses, r²SCAN+rVV10 relaxed the best, and the other functionals took its lowest structure, which they relaxed again on metals and left as it was elsewhere, so another form may be lower in them. Each value is for the lowest structure found in which the adsorbate stays whole, counted from the clean slab and the free adsorbate, and is negative for binding. A member that reacted in every start, or in effect in its lowest structure, is missing. Reactions weren't searched for and no barrier was calculated, so a member with no remark on a lower product may be only metastable too. Members can also differ in their cell, as each one's coverage shows, and unlike surfaces in their slab's thickness and in how fully they're ended."], "members": [{"member": "SiH3(NMe2)", "note": "0.7 per nm²; no bond to the surface; its class is unchecked against measurements", "r²SCAN+rVV10": -0.45, "rev-vdW-DF2": -0.44, "RPBE-D3": -0.51, "HSE06-D3": -0.66, "ωB97M-V": -0.55}, {"member": "SiH3(NiPr2)", "note": "0.7 per nm²; no bond to the surface; its class is unchecked against measurements", "r²SCAN+rVV10": -0.53, "rev-vdW-DF2": -0.51, "RPBE-D3": -0.61, "HSE06-D3": -0.77, "ωB97M-V": -0.66}, {"member": "SiH3(NSi2H6)", "note": "0.7 per nm²; no bond to the surface; its class is unchecked against measurements", "r²SCAN+rVV10": -0.45, "rev-vdW-DF2": -0.48, "RPBE-D3": -0.6, "HSE06-D3": -0.84, "ωB97M-V": -0.61}], "agreement": {"margin": 0.05, "all methods": {"on_each_member's_sign": {"agree": 3, "disagree": 0}, "on_each_pair's_order": {"agree": 1, "disagree": 1, "too_close_to_tell": 1}}, "rev-vdW-DF2 against r²SCAN+rVV10": {"on_each_member's_sign": {"agree": 3, "disagree": 0}, "on_each_pair's_order": {"agree": 1, "disagree": 0, "too_close_to_tell": 2}, "mean_difference": 0.0, "mean_absolute_difference_as_percent_of_the_mean_size": 4.2, "mean_absolute_difference_in_changes_between_members_as_percent_of_their_mean_size": 62.5}, "RPBE-D3 against r²SCAN+rVV10": {"on_each_member's_sign": {"agree": 3, "disagree": 0}, "on_each_pair's_order": {"agree": 1, "disagree": 0, "too_close_to_tell": 2}, "mean_difference": -0.0967, "mean_absolute_difference_as_percent_of_the_mean_size": 20.3, "mean_absolute_difference_in_changes_between_members_as_percent_of_their_mean_size": 112.5}, "HSE06-D3 against r²SCAN+rVV10": {"on_each_member's_sign": {"agree": 3, "disagree": 0}, "on_each_pair's_order": {"agree": 1, "disagree": 1, "too_close_to_tell": 1}, "mean_difference": -0.28, "mean_absolute_difference_as_percent_of_the_mean_size": 58.7, "mean_absolute_difference_in_changes_between_members_as_percent_of_their_mean_size": 225.0}, "ωB97M-V against r²SCAN+rVV10": {"on_each_member's_sign": {"agree": 3, "disagree": 0}, "on_each_pair's_order": {"agree": 1, "disagree": 0, "too_close_to_tell": 2}, "mean_difference": -0.13, "mean_absolute_difference_as_percent_of_the_mean_size": 27.3, "mean_absolute_difference_in_changes_between_members_as_percent_of_their_mean_size": 75.0}}}]}